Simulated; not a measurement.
{"series": "Ordered monolayers: Ge–H* + R–CH=CH₂ → Ge–CH₂CH₂R*; Ge(111), with one H on each top Ge atom; 4.81 molecules per nm²", "what_changes": "the tail", "about": "These values are gathered from the members' own records, and the series may have further members that aren't given here. A pair of members is compared in the methods that have both. The methods disagree on it if two put it in opposite orders, each by more than any stated margin, and it's otherwise too close to tell if one is within that margin. Signs are counted likewise. A percentage is null where the mean size is within the margin. Agreement between methods doesn't show that they're right.", "quantities": [{"quantity": "the energy of the equation, per molecule, in eV", "methods_and_checks": ["Plane-wave PAW DFT in VASP 6.6.1, at 0 K with no vibrations. rev-vdW-DF2 relaxed the structures, and r²SCAN+rVV10, optB88-vdW and BEEF-vdW are single points on those. These calculations missed our marks against measured monolayers, as their changes of work function are off by 69 to 87%, mostly too negative, and their energies are unchecked. A second, harder search of 55 random layers found a packing over 0.1 eV lower for 3 of them, by up to 0.3 eV (16%). It moved their changes of work function, which depend strongly on the packing, by about 0.14 eV (12%) on average, and by up to 1.6 eV."], "members": [{"member": "R = butyl", "rev-vdW-DF2": -1.59, "r²SCAN+rVV10": -1.72, "optB88-vdW": -1.77, "BEEF-vdW": -1.28}, {"member": "R = phenyl", "rev-vdW-DF2": -1.41, "r²SCAN+rVV10": -1.55, "optB88-vdW": -1.58, "BEEF-vdW": -1.0}, {"member": "R = octyl", "rev-vdW-DF2": -1.95, "r²SCAN+rVV10": -2.07, "optB88-vdW": -2.26, "BEEF-vdW": -1.56}, {"member": "R = dodecyl", "rev-vdW-DF2": -2.31, "r²SCAN+rVV10": -2.44, "optB88-vdW": -2.76, "BEEF-vdW": -1.83}, {"member": "R = octadecyl", "rev-vdW-DF2": -2.85, "r²SCAN+rVV10": -2.98, "optB88-vdW": -3.51, "BEEF-vdW": -2.24}], "agreement": {"margin": 0.1, "all methods": {"on_each_member's_sign": {"agree": 5, "disagree": 0}, "on_each_pair's_order": {"agree": 10, "disagree": 0}}, "r²SCAN+rVV10 against rev-vdW-DF2": {"on_each_member's_sign": {"agree": 5, "disagree": 0}, "on_each_pair's_order": {"agree": 10, "disagree": 0}, "mean_difference": -0.13, "mean_absolute_difference_as_percent_of_the_mean_size": 6.4, "mean_absolute_difference_in_changes_between_members_as_percent_of_their_mean_size": 1.1}, "optB88-vdW against rev-vdW-DF2": {"on_each_member's_sign": {"agree": 5, "disagree": 0}, "on_each_pair's_order": {"agree": 10, "disagree": 0}, "mean_difference": -0.354, "mean_absolute_difference_as_percent_of_the_mean_size": 17.5, "mean_absolute_difference_in_changes_between_members_as_percent_of_their_mean_size": 34.7}, "BEEF-vdW against rev-vdW-DF2": {"on_each_member's_sign": {"agree": 5, "disagree": 0}, "on_each_pair's_order": {"agree": 10, "disagree": 0}, "mean_difference": 0.44, "mean_absolute_difference_as_percent_of_the_mean_size": 21.8, "mean_absolute_difference_in_changes_between_members_as_percent_of_their_mean_size": 19.2}}}, {"quantity": "the change of work function, in eV", "methods_and_checks": ["Plane-wave PAW DFT in VASP 6.6.1, at 0 K with no vibrations. rev-vdW-DF2 relaxed the structures, and r²SCAN+rVV10, optB88-vdW and BEEF-vdW are single points on those. These calculations missed our marks against measured monolayers, as their changes of work function are off by 69 to 87%, mostly too negative, and their energies are unchecked. A second, harder search of 55 random layers found a packing over 0.1 eV lower for 3 of them, by up to 0.3 eV (16%). It moved their changes of work function, which depend strongly on the packing, by about 0.14 eV (12%) on average, and by up to 1.6 eV."], "members": [{"member": "R = butyl", "rev-vdW-DF2": -0.87, "r²SCAN+rVV10": -0.87, "optB88-vdW": -0.88, "BEEF-vdW": -0.88}, {"member": "R = phenyl", "rev-vdW-DF2": -0.66, "r²SCAN+rVV10": -0.64, "optB88-vdW": -0.67, "BEEF-vdW": -0.68}, {"member": "R = octyl", "rev-vdW-DF2": -0.88, "r²SCAN+rVV10": -0.87, "optB88-vdW": -0.89, "BEEF-vdW": -0.89}, {"member": "R = dodecyl", "rev-vdW-DF2": -0.88, "r²SCAN+rVV10": -0.88, "optB88-vdW": -0.9, "BEEF-vdW": -0.9}, {"member": "R = octadecyl", "rev-vdW-DF2": -0.9, "r²SCAN+rVV10": -0.9, "optB88-vdW": -0.91, "BEEF-vdW": -0.92}], "agreement": {"margin": 0.3, "all methods": {"on_each_member's_sign": {"agree": 5, "disagree": 0}, "on_each_pair's_order": {"agree": 0, "disagree": 0, "too_close_to_tell": 10}}, "r²SCAN+rVV10 against rev-vdW-DF2": {"on_each_member's_sign": {"agree": 5, "disagree": 0}, "on_each_pair's_order": {"agree": 0, "disagree": 0, "too_close_to_tell": 10}, "mean_difference": 0.006, "mean_absolute_difference_as_percent_of_the_mean_size": 0.7, "mean_absolute_difference_in_changes_between_members_as_percent_of_their_mean_size": null}, "optB88-vdW against rev-vdW-DF2": {"on_each_member's_sign": {"agree": 5, "disagree": 0}, "on_each_pair's_order": {"agree": 0, "disagree": 0, "too_close_to_tell": 10}, "mean_difference": -0.012, "mean_absolute_difference_as_percent_of_the_mean_size": 1.4, "mean_absolute_difference_in_changes_between_members_as_percent_of_their_mean_size": null}, "BEEF-vdW against rev-vdW-DF2": {"on_each_member's_sign": {"agree": 5, "disagree": 0}, "on_each_pair's_order": {"agree": 0, "disagree": 0, "too_close_to_tell": 10}, "mean_difference": -0.016, "mean_absolute_difference_as_percent_of_the_mean_size": 1.9, "mean_absolute_difference_in_changes_between_members_as_percent_of_their_mean_size": null}}}]}